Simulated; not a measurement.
{"series": "Clusters of 5 atoms on bare Si(100), with buckled dimers (p(2×2))", "what_changes": "the metal", "about": "These values are gathered from the members' own records, and the series may have further members that aren't given here. A pair of members is compared in the methods that have both. The methods disagree on it if two put it in opposite orders, each by more than any stated margin, and it's otherwise too close to tell if one is within that margin. Signs are counted likewise. A percentage is null where the mean size is within the margin. Agreement between methods doesn't show that they're right.", "quantities": [{"quantity": "heaped less flat, for the whole cluster (positive if flat is lower), in eV", "methods_and_checks": ["Slab DFT in our DFT code, on the lowest flat and heaped clusters that a search with learned potentials and DFT found. Each semilocal method relaxed those, and any hybrid's or VASP's values are single points. A positive binding is a gain. One that breaks or much stretches a bond of the slab counts as reacted, and is used only where no other was found, or where most clusters react. A cluster is heaped if an atom sits on top of others, or stands over 1.2 Å above one and clearly further from the slab, so an upright one counts. Any other is called flat, and can be tilted, puckered or even three-dimensional. Either may be a saddle. This method missed our own marks against measurements. In r²SCAN+rVV10, dimers' binding on metals had a median error of 47% (0.09 eV; always guessing the measured median gives 34%), too strong in 6 of 14, with the right sign in 10 of 11 changes over 0.1 eV. Lone atoms' binding, nearly all on metals, had a median error of 26% (0.53 eV; always guessing the measured median gives 15%), too strong in 21 of 26, with the right sign in 48 of 62 changes over 0.1 eV. Whether the flat cluster of six is the lower gave the observed wetting in 50 of 59 pairs, and wrongly said 'wets' in 9 and 'does not wet' in 0, while guessing that metals alone are wetted gets 50. No nitride, silica or passivated face was among these. The search can miss a form's lowest cluster, and the slab, its mesh or a sheet's cell can be too small. A search of twice the effort from another seed, on 25 random pairs whose surface mostly stays intact, ended over 0.1 eV lower for 8 of 129 structures and as much higher for 1 (by at most 1.2 eV, or 11% of that one's binding against free atoms). It found 6 forms that the first hadn't, and missed 3. With a denser mesh (and a metal one layer thicker) or a wider sheet, the binding per atom of 12 clusters of four against free atoms moved by at most 0.09 eV (2%). Heaped less flat moved by at most 0.11 eV (10% of its mean size), but for one case whose new search missed the lowest heap, by 2.0 eV."], "members": [{"member": "Ag", "note": "In PBEsol its lone adatom is another, from a wider search. Its own record lists doubts.", "r²SCAN+rVV10": 1.14, "PBEsol": 0.89, "rev-vdW-DF2": 0.9}, {"member": "Al", "note": "Its flat form's atoms differ in height by 1.0 Å, so that form isn't a level layer. In rev-vdW-DF2 its lone adatom is another, from a wider search. Its own record lists doubts.", "r²SCAN+rVV10": 1.73, "PBEsol": 1.72, "rev-vdW-DF2": 1.78}, {"member": "Au", "note": "Its own record lists doubts.", "r²SCAN+rVV10": 0.73, "PBEsol": 1.21, "rev-vdW-DF2": 0.88}, {"member": "Bi", "note": "In PBEsol its lone adatom is another, from a wider search. Its own record lists doubts.", "r²SCAN+rVV10": 0.88, "PBEsol": 0.83, "rev-vdW-DF2": 0.86}, {"member": "Cu", "note": "Its heaped form reaches 2.5 Å deeper than the flat one, into the surface or a hollow of it, and so isn't a mound on top. In HSE06+D3(BJ) a structure is from another search. Its own record lists doubts.", "r²SCAN+rVV10": 0.29, "PBEsol": 0.18, "rev-vdW-DF2": 0.36}, {"member": "In", "note": "Its flat form's atoms differ in height by 1.2 Å, so that form isn't a level layer. In rev-vdW-DF2 its lone adatom is another, from a wider search. Its own record lists doubts.", "r²SCAN+rVV10": 0.16, "rev-vdW-DF2": 0.27}, {"member": "Mg", "note": "In PBEsol and rev-vdW-DF2 a structure is from another search. Its own record lists doubts.", "r²SCAN+rVV10": 0.98}, {"member": "Mn", "note": "Its flat form's atoms differ in height by 1.8 Å, so that form isn't a level layer. In HSE06+D3(BJ) a structure is from another search. Its own record lists doubts.", "r²SCAN+rVV10": 1.1, "PBEsol": 0.11, "rev-vdW-DF2": 0.63}, {"member": "Mo", "note": "Its flat form's atoms differ in height by 1.8 Å, so that form isn't a level layer. A reacted structure lies 1.6 eV lower in r²SCAN+rVV10. Its own record lists doubts.", "r²SCAN+rVV10": -0.06, "PBEsol": -0.37}, {"member": "Pd", "note": "Its flat form's atoms differ in height by 1.3 Å, so that form isn't a level layer. Its heaped form reaches 2.3 Å deeper than the flat one, into the surface or a hollow of it, and so isn't a mound on top. A reacted structure lies 0.6 eV lower in r²SCAN+rVV10. Its own record lists doubts.", "r²SCAN+rVV10": 0.26, "rev-vdW-DF2": 0.23}, {"member": "Sb", "note": "In PBEsol and rev-vdW-DF2 its lone adatom is another, from a wider search. Its own record lists doubts.", "r²SCAN+rVV10": 0.63, "PBEsol": 0.31, "rev-vdW-DF2": 0.43}, {"member": "Sn", "note": "Its flat form's atoms differ in height by 1.2 Å, so that form isn't a level layer. In rev-vdW-DF2 its lone adatom is another, from a wider search. Its own record lists doubts.", "r²SCAN+rVV10": 1.48, "PBEsol": 1.28, "rev-vdW-DF2": 1.34}, {"member": "Ta", "note": "Its flat form's atoms differ in height by 1.9 Å, so that form isn't a level layer. A reacted structure lies 1.3 eV lower in r²SCAN+rVV10. In rev-vdW-DF2 its lone adatom is another, from a wider search. Its own record lists doubts.", "r²SCAN+rVV10": -0.23, "PBEsol": -0.52}, {"member": "Ti", "note": "Its flat form's atoms differ in height by 1.9 Å, so that form isn't a level layer. A reacted structure lies 0.6 eV lower in r²SCAN+rVV10. Its own record lists doubts.", "r²SCAN+rVV10": 0.87, "PBEsol": 0.93, "rev-vdW-DF2": 0.85}, {"member": "W", "note": "Its flat form's atoms differ in height by 1.8 Å, so that form isn't a level layer. A reacted structure lies 1.4 eV lower in r²SCAN+rVV10. Its own record lists doubts.", "r²SCAN+rVV10": 0.42}, {"member": "Zn", "note": "Its own record lists doubts.", "r²SCAN+rVV10": 0.82, "PBEsol": 0.73, "rev-vdW-DF2": 0.52}], "agreement": {"margin": 0.05, "all methods": {"on_each_member's_sign": {"agree": 14, "disagree": 0}, "on_each_pair's_order": {"agree": 70, "disagree": 10, "too_close_to_tell": 7}}, "PBEsol against r²SCAN+rVV10": {"on_each_member's_sign": {"agree": 12, "disagree": 0}, "on_each_pair's_order": {"agree": 52, "disagree": 10, "too_close_to_tell": 4}, "mean_difference": -0.173, "mean_absolute_difference_as_percent_of_the_mean_size": 31.7, "mean_absolute_difference_in_changes_between_members_as_percent_of_their_mean_size": 53.1}, "rev-vdW-DF2 against r²SCAN+rVV10": {"on_each_member's_sign": {"agree": 12, "disagree": 0}, "on_each_pair's_order": {"agree": 52, "disagree": 4, "too_close_to_tell": 10}, "mean_difference": -0.0867, "mean_absolute_difference_as_percent_of_the_mean_size": 17.8, "mean_absolute_difference_in_changes_between_members_as_percent_of_their_mean_size": 38.6}}}, {"quantity": "binding per atom, against lone adatoms, in eV", "methods_and_checks": ["Slab DFT in our DFT code, on the lowest flat and heaped clusters that a search with learned potentials and DFT found. Each semilocal method relaxed those, and any hybrid's or VASP's values are single points. A positive binding is a gain. One that breaks or much stretches a bond of the slab counts as reacted, and is used only where no other was found, or where most clusters react. A cluster is heaped if an atom sits on top of others, or stands over 1.2 Å above one and clearly further from the slab, so an upright one counts. Any other is called flat, and can be tilted, puckered or even three-dimensional. Either may be a saddle. This method missed our own marks against measurements. In r²SCAN+rVV10, dimers' binding on metals had a median error of 47% (0.09 eV; always guessing the measured median gives 34%), too strong in 6 of 14, with the right sign in 10 of 11 changes over 0.1 eV. Lone atoms' binding, nearly all on metals, had a median error of 26% (0.53 eV; always guessing the measured median gives 15%), too strong in 21 of 26, with the right sign in 48 of 62 changes over 0.1 eV. Whether the flat cluster of six is the lower gave the observed wetting in 50 of 59 pairs, and wrongly said 'wets' in 9 and 'does not wet' in 0, while guessing that metals alone are wetted gets 50. No nitride, silica or passivated face was among these. The search can miss a form's lowest cluster, and the slab, its mesh or a sheet's cell can be too small. A search of twice the effort from another seed, on 25 random pairs whose surface mostly stays intact, ended over 0.1 eV lower for 8 of 129 structures and as much higher for 1 (by at most 1.2 eV, or 11% of that one's binding against free atoms). It found 6 forms that the first hadn't, and missed 3. With a denser mesh (and a metal one layer thicker) or a wider sheet, the binding per atom of 12 clusters of four against free atoms moved by at most 0.09 eV (2%). Heaped less flat moved by at most 0.11 eV (10% of its mean size), but for one case whose new search missed the lowest heap, by 2.0 eV."], "members": [{"member": "Ag", "note": "In PBEsol its lone adatom is another, from a wider search. Its own record lists doubts.", "r²SCAN+rVV10": 0.18, "PBEsol": 0.22, "rev-vdW-DF2": 0.22}, {"member": "Al", "note": "Its flat form's atoms differ in height by 1.0 Å, so that form isn't a level layer. In rev-vdW-DF2 its lone adatom is another, from a wider search. Its own record lists doubts.", "r²SCAN+rVV10": 0.61, "PBEsol": 0.48, "rev-vdW-DF2": 0.52}, {"member": "Au", "note": "Its own record lists doubts.", "r²SCAN+rVV10": 0.08, "PBEsol": 0.19, "rev-vdW-DF2": 0.12}, {"member": "Bi", "note": "In PBEsol its lone adatom is another, from a wider search. Its own record lists doubts.", "r²SCAN+rVV10": 0.46, "PBEsol": 0.45, "rev-vdW-DF2": 0.59}, {"member": "Co", "note": "Its flat form's atoms differ in height by 1.9 Å, so that form isn't a level layer. Its heaped form reaches 1.1 Å deeper than the flat one, into the surface or a hollow of it, and so isn't a mound on top. The cluster that the energies use lies wholly beneath the slab's top layer, so they say nothing of how the metal binds to this surface or wets it. A reacted structure lies 0.3 eV lower in r²SCAN+rVV10. Its own record lists doubts.", "r²SCAN+rVV10": -0.63, "PBEsol": -0.48, "rev-vdW-DF2": -0.43}, {"member": "Cu", "note": "In r²SCAN+rVV10 the lone adatom has sunk into the surface, while 5 of the 5 atoms of the cluster that the energies use lie over 1.5 Å higher. So its bindings against lone adatoms include the cost of bringing those up, and don't say how atoms bind when they meet on top of the surface. Its heaped form reaches 2.5 Å deeper than the flat one, into the surface or a hollow of it, and so isn't a mound on top. In HSE06+D3(BJ) a structure is from another search. Its own record lists doubts.", "r²SCAN+rVV10": 0.13, "PBEsol": -0.19, "rev-vdW-DF2": 0.21}, {"member": "In", "note": "Its flat form's atoms differ in height by 1.2 Å, so that form isn't a level layer. In rev-vdW-DF2 its lone adatom is another, from a wider search. Its own record lists doubts.", "r²SCAN+rVV10": 0.37, "PBEsol": 0.22, "rev-vdW-DF2": 0.24}, {"member": "Mg", "note": "In PBEsol and rev-vdW-DF2 a structure is from another search. Its own record lists doubts.", "r²SCAN+rVV10": -0.07, "PBEsol": 0.11, "rev-vdW-DF2": 0.02}, {"member": "Mn", "note": "In r²SCAN+rVV10 the lone adatom has sunk into the surface, while 4 of the 5 atoms of the cluster that the energies use lie over 1.5 Å higher. So its bindings against lone adatoms include the cost of bringing those up, and don't say how atoms bind when they meet on top of the surface. Its flat form's atoms differ in height by 1.8 Å, so that form isn't a level layer. In HSE06+D3(BJ) a structure is from another search. Its own record lists doubts.", "r²SCAN+rVV10": -0.11, "PBEsol": -1.44, "rev-vdW-DF2": -0.84}, {"member": "Mo", "note": "Its flat form's atoms differ in height by 1.8 Å, so that form isn't a level layer. A reacted structure lies 1.6 eV lower in r²SCAN+rVV10. Its own record lists doubts.", "r²SCAN+rVV10": 0.58, "PBEsol": 0.33, "rev-vdW-DF2": 0.49}, {"member": "Pd", "note": "In r²SCAN+rVV10 the lone adatom has sunk into the surface, while 3 of the 5 atoms of the cluster that the energies use lie over 1.5 Å higher. So its bindings against lone adatoms include the cost of bringing those up, and don't say how atoms bind when they meet on top of the surface. Its flat form's atoms differ in height by 1.3 Å, so that form isn't a level layer. Its heaped form reaches 2.3 Å deeper than the flat one, into the surface or a hollow of it, and so isn't a mound on top. A reacted structure lies 0.6 eV lower in r²SCAN+rVV10. Its own record lists doubts.", "r²SCAN+rVV10": 0.2, "rev-vdW-DF2": 0.24}, {"member": "Sb", "note": "In PBEsol and rev-vdW-DF2 its lone adatom is another, from a wider search. Its own record lists doubts.", "r²SCAN+rVV10": 0.42, "PBEsol": 0.28, "rev-vdW-DF2": 0.45}, {"member": "Sn", "note": "Its flat form's atoms differ in height by 1.2 Å, so that form isn't a level layer. In rev-vdW-DF2 its lone adatom is another, from a wider search. Its own record lists doubts.", "r²SCAN+rVV10": 0.37, "PBEsol": 0.4, "rev-vdW-DF2": 0.4}, {"member": "Ta", "note": "Its flat form's atoms differ in height by 1.9 Å, so that form isn't a level layer. A reacted structure lies 1.3 eV lower in r²SCAN+rVV10. In rev-vdW-DF2 its lone adatom is another, from a wider search. Its own record lists doubts.", "r²SCAN+rVV10": 0.3, "PBEsol": 0.3, "rev-vdW-DF2": 0.4}, {"member": "Ti", "note": "Its flat form's atoms differ in height by 1.9 Å, so that form isn't a level layer. A reacted structure lies 0.6 eV lower in r²SCAN+rVV10. Its own record lists doubts.", "r²SCAN+rVV10": -0.15, "PBEsol": -0.13, "rev-vdW-DF2": -0.09}, {"member": "W", "note": "Its flat form's atoms differ in height by 1.8 Å, so that form isn't a level layer. A reacted structure lies 1.4 eV lower in r²SCAN+rVV10. Its own record lists doubts.", "r²SCAN+rVV10": 0.48, "PBEsol": 0.4}, {"member": "Zn", "note": "Its own record lists doubts.", "r²SCAN+rVV10": 0.27, "PBEsol": 0.2, "rev-vdW-DF2": 0.12}], "agreement": {"margin": 0.04, "all methods": {"on_each_member's_sign": {"agree": 15, "disagree": 2}, "on_each_pair's_order": {"agree": 100, "disagree": 13, "too_close_to_tell": 22}}, "PBEsol against r²SCAN+rVV10": {"on_each_member's_sign": {"agree": 14, "disagree": 2}, "on_each_pair's_order": {"agree": 94, "disagree": 9, "too_close_to_tell": 17}, "mean_difference": -0.122, "mean_absolute_difference_as_percent_of_the_mean_size": 57.8, "mean_absolute_difference_in_changes_between_members_as_percent_of_their_mean_size": 84.2}, "rev-vdW-DF2 against r²SCAN+rVV10": {"on_each_member's_sign": {"agree": 15, "disagree": 0, "too_close_to_tell": 1}, "on_each_pair's_order": {"agree": 98, "disagree": 7, "too_close_to_tell": 15}, "mean_difference": -0.0219, "mean_absolute_difference_as_percent_of_the_mean_size": 41.2, "mean_absolute_difference_in_changes_between_members_as_percent_of_their_mean_size": 54.5}}}, {"quantity": "energy per atom over the bulk metal, in eV", "methods_and_checks": ["Slab DFT in our DFT code, on the lowest flat and heaped clusters that a search with learned potentials and DFT found. Each semilocal method relaxed those, and any hybrid's or VASP's values are single points. A positive binding is a gain. One that breaks or much stretches a bond of the slab counts as reacted, and is used only where no other was found, or where most clusters react. A cluster is heaped if an atom sits on top of others, or stands over 1.2 Å above one and clearly further from the slab, so an upright one counts. Any other is called flat, and can be tilted, puckered or even three-dimensional. Either may be a saddle. This method missed our own marks against measurements. In r²SCAN+rVV10, dimers' binding on metals had a median error of 47% (0.09 eV; always guessing the measured median gives 34%), too strong in 6 of 14, with the right sign in 10 of 11 changes over 0.1 eV. Lone atoms' binding, nearly all on metals, had a median error of 26% (0.53 eV; always guessing the measured median gives 15%), too strong in 21 of 26, with the right sign in 48 of 62 changes over 0.1 eV. Whether the flat cluster of six is the lower gave the observed wetting in 50 of 59 pairs, and wrongly said 'wets' in 9 and 'does not wet' in 0, while guessing that metals alone are wetted gets 50. No nitride, silica or passivated face was among these. The search can miss a form's lowest cluster, and the slab, its mesh or a sheet's cell can be too small. A search of twice the effort from another seed, on 25 random pairs whose surface mostly stays intact, ended over 0.1 eV lower for 8 of 129 structures and as much higher for 1 (by at most 1.2 eV, or 11% of that one's binding against free atoms). It found 6 forms that the first hadn't, and missed 3. With a denser mesh (and a metal one layer thicker) or a wider sheet, the binding per atom of 12 clusters of four against free atoms moved by at most 0.09 eV (2%). Heaped less flat moved by at most 0.11 eV (10% of its mean size), but for one case whose new search missed the lowest heap, by 2.0 eV."], "members": [{"member": "Ag", "note": "In PBEsol its lone adatom is another, from a wider search. Its own record lists doubts.", "r²SCAN+rVV10": 0.21, "PBEsol": 0.19, "rev-vdW-DF2": 0.16}, {"member": "Al", "note": "Its flat form's atoms differ in height by 1.0 Å, so that form isn't a level layer. In rev-vdW-DF2 its lone adatom is another, from a wider search. Its own record lists doubts.", "r²SCAN+rVV10": -0.15, "PBEsol": -0.03, "rev-vdW-DF2": -0.17}, {"member": "Au", "note": "Its own record lists doubts.", "r²SCAN+rVV10": -0.01, "PBEsol": -0.05, "rev-vdW-DF2": -0.08}, {"member": "Co", "note": "Its flat form's atoms differ in height by 1.9 Å, so that form isn't a level layer. Its heaped form reaches 1.1 Å deeper than the flat one, into the surface or a hollow of it, and so isn't a mound on top. The cluster that the energies use lies wholly beneath the slab's top layer, so they say nothing of how the metal binds to this surface or wets it. A reacted structure lies 0.3 eV lower in r²SCAN+rVV10. Its own record lists doubts.", "r²SCAN+rVV10": 0.23, "PBEsol": -0.28, "rev-vdW-DF2": 0.07}, {"member": "Cu", "note": "Its heaped form reaches 2.5 Å deeper than the flat one, into the surface or a hollow of it, and so isn't a mound on top. In HSE06+D3(BJ) a structure is from another search. Its own record lists doubts.", "r²SCAN+rVV10": 0.45, "PBEsol": 0.49, "rev-vdW-DF2": 0.44}, {"member": "Mg", "note": "In PBEsol and rev-vdW-DF2 a structure is from another search. Its own record lists doubts.", "r²SCAN+rVV10": -0.33, "PBEsol": -0.25, "rev-vdW-DF2": -0.34}, {"member": "Mo", "note": "Its flat form's atoms differ in height by 1.8 Å, so that form isn't a level layer. A reacted structure lies 1.6 eV lower in r²SCAN+rVV10. Its own record lists doubts.", "r²SCAN+rVV10": 1.31, "PBEsol": 1.18, "rev-vdW-DF2": 1.29}, {"member": "Pd", "note": "Its flat form's atoms differ in height by 1.3 Å, so that form isn't a level layer. Its heaped form reaches 2.3 Å deeper than the flat one, into the surface or a hollow of it, and so isn't a mound on top. A reacted structure lies 0.6 eV lower in r²SCAN+rVV10. Its own record lists doubts.", "r²SCAN+rVV10": -0.1, "rev-vdW-DF2": -0.1}, {"member": "Ta", "note": "Its flat form's atoms differ in height by 1.9 Å, so that form isn't a level layer. A reacted structure lies 1.3 eV lower in r²SCAN+rVV10. In rev-vdW-DF2 its lone adatom is another, from a wider search. Its own record lists doubts.", "r²SCAN+rVV10": 1.14, "PBEsol": 1.07, "rev-vdW-DF2": 1.16}, {"member": "Ti", "note": "Its flat form's atoms differ in height by 1.9 Å, so that form isn't a level layer. A reacted structure lies 0.6 eV lower in r²SCAN+rVV10. Its own record lists doubts.", "r²SCAN+rVV10": -0.06, "PBEsol": -0.03, "rev-vdW-DF2": 0.06}, {"member": "W", "note": "Its flat form's atoms differ in height by 1.8 Å, so that form isn't a level layer. A reacted structure lies 1.4 eV lower in r²SCAN+rVV10. Its own record lists doubts.", "r²SCAN+rVV10": 2.02, "PBEsol": 1.84}, {"member": "Zn", "note": "Its own record lists doubts.", "r²SCAN+rVV10": -0.09, "PBEsol": 0.0, "rev-vdW-DF2": -0.09}], "agreement": {"margin": 0.04, "all methods": {"on_each_member's_sign": {"agree": 7, "disagree": 2, "too_close_to_tell": 3}, "on_each_pair's_order": {"agree": 50, "disagree": 6, "too_close_to_tell": 9}}, "PBEsol against r²SCAN+rVV10": {"on_each_member's_sign": {"agree": 6, "disagree": 1, "too_close_to_tell": 4}, "on_each_pair's_order": {"agree": 43, "disagree": 5, "too_close_to_tell": 7}, "mean_difference": -0.0536, "mean_absolute_difference_as_percent_of_the_mean_size": 21.8, "mean_absolute_difference_in_changes_between_members_as_percent_of_their_mean_size": 22.8}, "rev-vdW-DF2 against r²SCAN+rVV10": {"on_each_member's_sign": {"agree": 9, "disagree": 1, "too_close_to_tell": 1}, "on_each_pair's_order": {"agree": 47, "disagree": 1, "too_close_to_tell": 7}, "mean_difference": -0.0182, "mean_absolute_difference_as_percent_of_the_mean_size": 11.8, "mean_absolute_difference_in_changes_between_members_as_percent_of_their_mean_size": 12.3}}}]}